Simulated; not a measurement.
{"film": "amorphous In–Zn oxide (In:Zn = 1:2)", "defect": "one F in place of an O", "series": "F atoms in place of O in amorphous In–Zn oxide (In:Zn = 1:2), from site to site", "method": "Plane-wave PAW DFT in our DFT code, at the one k-point (¼, ¼, ¼) and at the film's own fixed lattice. r²SCAN found the structures, with the middle of a smooth cutoff at 330 eV in the searches and then at 540 eV. HSE06, DD-PBE0 and HISS are single points at those structures, at 510 eV. DD-PBE0 has 1/ε∞ = 0.249 of exact exchange, by the film's calculated ε∞, and HISS is a double range-separated hybrid. An even number of electrons was relaxed without spin, and then tested for a lower magnetic state in r²SCAN, but not in the hybrids. \"HSE06, relaxed\" is no single point, but has each structure converged again in HSE06. At each charge DFT relaxed starting structures about the site. Where a first round of those gave a form of the wanted sort, with an even number of electrons, a learned potential proposed more. The lowest form of that sort was taken, which needn't be the lowest in the cell. Where hops were searched, it then settled, step by step, into any lower minimum that it reaches with its charge kept, either over less than 0.2 eV or, if that minimum is no hop away, by a way no higher than its lowest hop. The film wasn't annealed about it. At +1 it's the ion F⁻ at the chosen O's site, or within 2.5 Å of it. At −1, r²SCAN searched for a form that traps two further electrons on metals, of which one lies within 4.2 Å of that site or of the ion. Where there is none, or the level (+1/−1) lies over the conduction edge, it's a shallow donor as far as this search shows, and any such trap is at most metastable. Its starts had the ion at or beside its site, so that form and level are for an ion that has had no time to diffuse away. Parting into a neutral vacancy and a distant ion is often lower, and is estimated apart, where both were calculated. That adds the vacancy's formation energy to that of the added ion that is its cell's lowest in r²SCAN, with no interaction or barrier. Charge 0 wasn't searched, since all three traps of one electron that we tested gave it to the band in a larger cell. A hop moves the defect by over 1.5 Å, or changes which anions are bonded to each other. It keeps its charge all the way, and in r²SCAN has a barrier back of at least 0.15 eV. Ways on which the charge leaves for a band weren't aimed at, and don't count. A move of under 2.5 Å counts only if the ion both loses a metal and gains one. Changing places with an O was hardly searched. A hop may only cross the void that it's in, and leaving that can take several times as much, so the lowest doesn't show how mobile it is. Its hops were aimed at places between the film's atoms. Most leave its own site vacant, though an O may move in. Those by way of a second vacancy, which may be far lower, weren't searched. A hop's barrier is r²SCAN's highest saddle over the start, with no zero-point energy or correction for images. Where it has several, those within 0.1 eV of that one were tested too, and some lower ones, as where its prefactor is large. Its rate adds the waiting time over any of them that lengthens the wait by a quarter or more in some method. An untested one may still be the slowest. A rate is along that one way, and counts no time in any minimum but the start. A hop's end may fall further. A single hop may be undone, so these aren't the activation energies of diffusion. Climbing-image nudged elastic bands (NEBs) ran towards the likeliest neighbouring minima. A saddle was sought at each hump, and any that converged was relaxed down both sides, until saddles, or NEBs with no hump, joined the two ends, or a few rounds had run. The lowest hops found are given, with each sort of end in turn. Rates are from harmonic transition-state theory with quantum modes and no thermal expansion, times Skodje and Truhlar's tunnelling factor for a parabolic barrier. A prefactor is one saddle's rate divided by exp(−barrier/kT), so it includes the zero-point energy, which the barrier leaves out. Every method's rate has r²SCAN's prefactor, in which any other mode within 15 cm⁻¹ of zero counts as 15. The modes are the whole cell's, at the lower cutoff. Structures and charges are r²SCAN's. A way that was still unjoined after a few rounds of NEBs was dropped, unless those put it under every joined hop, in which case more were run. In, Ga and Zn count as bonded to O, F or N within 2.65, 2.35 and 2.5 Å, and to Cl within 0.35 more. Two anions are bonded within 2.1 Å, or 2.3 with Cl. A metal's count of O leaves out an added O₂. Its bond to O is broken or made if it passes that length by 0.15 Å on both sides.", "film's_making": "The film is modelled by 7 cubic, periodic and stoichiometric cells of 156 atoms, with no surface and no hydrogen of their own. A learned potential cooled each from a melt, at 10 K/ps from 1,900 to 700 K, at no pressure. 1 more of this film's cells was dropped for beginning to crystallise. r²SCAN relaxed the cells to zero pressure, though a cube keeps a shear stress of about 1 GPa, and aged them: it put a vacancy (neutral, and +2) or a proton at each O, or a hydride beside each metal atom, relaxed, undid that and relaxed again, and kept any form that was over 0.04 eV lower with no O–O or metal–metal bond. A wider search can still find lower ones. A sputtered or ALD film isn't made so, and its structure may differ.", "known_errors": "At 14 sites of seven such defects in two compositions, r²SCAN's search was repeated with about twice the starts and paths. Two, of F and Cl in an O's place, found lower starts and hadn't ended. Of the others' 14 lowest barriers, eight stayed within 0.05 eV, and six fell, by 3 to 23%, so a lower hop is often missed. Converged again in cells four times as large, in r²SCAN at the lower cutoff, 13 barriers moved by 0.06 eV (root mean square; 4% of their mean), and one of them by about 20%. Another, which moves 26 atoms, didn't converge there. At the same structures, 94 r²SCAN barriers, none of them O₂'s, differed in VASP by 0.05 eV (root mean square; 4% of their mean), and the oxide ion's by 9%. Against the RPA at the same structures, 131 barriers of F, Cl, N₂ and the oxide ion differed by 8% in r²SCAN, 4% in HSE06, 5% in DD-PBE0 and 14% in HISS (root mean squares, over their mean of 1.3 eV). These defects' prefactors weren't tested, and nor was the harmonic approximation.", "lab_check": "We know of no measured barrier or rate that is surely this defect's, so these values are unchecked.", "cell": {"atoms": "In24 Zn48 O84", "side_Å": 12.44, "film's_density_g/cm³": 6.17}, "site": "cell 7, site 103 (In3Zn2), an O that was chosen at random, apart from its cell's others", "charges": [{"charge": "+1", "start": {"it_is": "a fluoride ion", "its_anions": [{"atom": "F", "its_metals_(and_how_many_O_each_has)": "In at 2.14 Å (5 O), Zn at 2.20 Å (4 O), In at 2.30 Å (5 O)", "Bader_charge_e": -0.81}]}, "search": "54 relaxations at neighbouring places, 26 NEBs and 20 saddles, some of which may be the same", "hops": [{"hop": "F moves to another place", "its_move_Å": 4.31, "its_metals": {"kept": "none", "lost": "In2Zn", "gained": "InZn2"}, "from_its_site_at_the_start_and_the_end_Å": [0.6, 4.9], "an_O_ends_within_1_Å_of_where_it_was": false, "saddles_on_the_way": 1, "film's_change": {"furthest_move": "F by 4.31 Å", "move_over_0.5_Å": "1 F"}, "saddle": {"its_unstable_mode_moves_most": "F", "its_anions": [{"atom": "F", "its_metals_(and_how_many_O_each_has)": "Zn at 1.96 Å (4 O), In at 2.04 Å (5 O)", "Bader_charge_e": -0.79}], "atoms_within_3.5_Å_of_the_moving_F_xyz": "F 0.00 0.00 0.00; Zn -1.75 0.36 -0.80; In 1.69 -0.88 0.71; O -0.43 1.82 -1.50; O -0.07 -1.76 1.69; O 2.33 0.07 -1.32; O -2.34 0.59 1.18; Zn 1.07 1.01 -2.37; Zn -1.21 -0.39 2.52; O -2.05 -1.66 -1.12; O 2.43 1.03 1.29; Zn -1.57 -2.61 0.53", "imaginary_wavenumber_cm⁻¹": 106}, "end": {"it_is": "a fluoride ion", "its_anions": [{"atom": "F", "its_metals_(and_how_many_O_each_has)": "Zn at 2.10 Å (4 O), In at 2.20 Å (5 O), Zn at 2.40 Å (4 O)", "Bader_charge_e": -0.8}]}, "end_over_the_start_eV": {"r²SCAN": 0.87, "HSE06": 0.91, "DD-PBE0": 0.91, "HISS": 1.0, "HSE06, relaxed": 0.9}, "barrier_eV": {"r²SCAN": 1.35, "HSE06": 1.32, "DD-PBE0": 1.32, "HISS": 1.36, "HSE06, relaxed": 1.32}, "barrier's_range_across_methods": {"eV": 0.04, "percent_of_their_mean": 3}, "zero-point_change_eV": 0.01, "rates": {"100 °C": {"prefactor_THz": 3.4, "log10_of_the_rate_per_second": {"r²SCAN": -5.7, "HSE06": -5.2, "DD-PBE0": -5.3, "HISS": -5.8, "HSE06, relaxed": -5.3}, "range_in_decades": 0.6}, "250 °C": {"prefactor_THz": 3.8, "log10_of_the_rate_per_second": {"r²SCAN": -0.5, "HSE06": -0.1, "DD-PBE0": -0.1, "HISS": -0.5, "HSE06, relaxed": -0.1}, "range_in_decades": 0.4}, "400 °C": {"prefactor_THz": 3.9, "log10_of_the_rate_per_second": {"r²SCAN": 2.5, "HSE06": 2.7, "DD-PBE0": 2.7, "HISS": 2.4, "HSE06, relaxed": 2.7}, "range_in_decades": 0.3}}}], "barriers_of_the_other_hops_that_were_found,_in_r²SCAN_at_the_lower_cutoff_eV": [1.68, 1.93, 3.1, 3.27, 3.34, 3.82], "notes": ["While its hops were searched, it settled 0.48 eV under the first search's lowest form, in r²SCAN, and they start from there."]}], "note_on_the_runs": "A run of rough relaxations has up to four, with the time of all and the steps of the longest.", "run_times": ["rough r²SCAN relaxations of a search, in our DFT code, 15 runs (156 atoms): 270 to 1,793 s each on 4 vCPUs (AMD EPYC, Intel Xeon).", "rough r²SCAN bands, with their saddles and descents, in our DFT code, 26 runs (156 atoms): 151 to 6,409 s each on 4 vCPUs (AMD EPYC, Intel Xeon).", "r²SCAN saddle search and single point, in our DFT code (156 atoms): 568 s on 8 vCPUs (Intel Xeon).", "single points in HSE06, DD-PBE0, HISS, with the search for lower states, in our DFT code, 2 runs (156 atoms): 46 to 53 s each on one H100.", "HSE06 saddle search and single point, in our DFT code (156 atoms): 28 s on one H100.", "r²SCAN relaxation and single point, in our DFT code (156 atoms): 360 s on 8 vCPUs (Intel Xeon).", "HSE06 relaxation and single point, in our DFT code (156 atoms): 22 s on one H100.", "the whole cell's rough r²SCAN force constants, by finite differences, in our DFT code, 2 runs (156 atoms): 163 to 176 s each on one H100."]}